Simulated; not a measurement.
{"formula": "La4Ni2Al5", "space_group": "P2/m", "property": "Bader charges", "method": {"name": "r²SCAN, with Bader's analysis of the density", "program": "our DFT code", "known_error": "In our tests on over 100 crystals, our DFT code's and VASP's mean charges of an element differed by 0.01 e in the median, and by about 0.3 e at most, in perchlorates, where our DFT code's match a calculation with all the electrons."}, "notes": ["Sites are numbered by element in the order of the structure's list, and are given only where an element's atoms differ by 0.05 e or more.", "A Bader charge is not an oxidation state: in a salt it's usually smaller, and in an alloy it also counts how the atoms share the space.", "Our own script averages the atoms' charges, and gives any maximum of the density on a bond between two like atoms of a non-metal or metalloid to those atoms.", "Electrons between the atoms, as in an electride, count as an atom's unless the density has a maximum there."], "caution": "The crystal's structure or ground state is in some doubt; see the notes after the results.", "values": {"mean_charges_e": {"La": 1.19, "Ni": -1.12, "Al": -0.51}, "charges_of_unlike_sites_e": {"La1": 1.23, "La2": 1.16, "Al1": -0.65, "Al2": -0.47, "Al3": -0.47}, "mean_basin_volumes_Å3": {"La": 23.7, "Ni": 20.2, "Al": 25.2}}, "structure": {"cell": {"a": 7.263, "b": 3.809, "c": 9.458, "beta": 93.17}, "sites": [["La", "2m", 0.2582, 0, 0.5522], ["La", "2m", 0.3394, 0, 0.1316], ["Ni", "2n", 0.4306, 0.5, 0.3573], ["Al", "1b", 0, 0.5, 0], ["Al", "2n", 0.0611, 0.5, 0.2968], ["Al", "2n", 0.2881, 0.5, 0.8339]], "relaxed_in": "r²SCAN", "starting_structure": "a guess, made by putting other elements into a known structure and scaling its cell"}, "ground_state": {"method": "r²SCAN", "program": "our DFT code", "energy_above_hull_meV_per_atom": 237, "magnetic_order": "none"}, "notes_on_the_results": {"notes": ["The remaining notes are on the crystal's structure and ground state.", "The crystal's relaxation moved far from the starting structure."]}, "run_times": {"this_property": ["Our DFT code, r²SCAN single point with Bader charges (11 atoms, 360 k-points): 20 s on 16 vCPUs (AMD EPYC)."]}}